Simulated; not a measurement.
{"reaction": "Ni(EtCp)2 + Al(CH3)3 → Ni(EtCp)(CH3) + Al(EtCp)(CH3)2", "what": "Exchange of ligands in the gas: EtCp on Ni changes places with CH3 on the Al of Al(CH3)3.", "abbreviations": {"EtCp": "ethylcyclopentadienyl, C7H9"}, "about": "One reaction of two uncharged molecules in the gas. The first is a precursor for atomic layer or chemical vapour deposition, a fragment of one or the product of its earlier exchanges, and the other a co-reactant, etchant, by-product or radical that it may meet. Such reactions run where doses overlap, and are only analogues of those on a surface. The reaction was listed by rule, so the same pair may react faster in another way, and its molecules may never have been made. Each is taken as a monomer, though some, such as BH3 and many of Al's, dimerise. Formulas show which atoms are joined, and no multiple bonds.", "method": {"program": "PySCF 2.15.1, in Gaussian basis sets with density fitting. Elements beyond Kr have scalar-relativistic core potentials, and lighter ones no relativity.", "search": "The learned potential OrbMol-v2 searched each molecule's shapes, conformers and spins. It sought the path from random guesses with the bonds half made, and by drawing the free molecules together, and followed each saddle down on both sides. Isomers of one complex are taken to interconvert freely.", "structures": "The lowest few forms of each molecule and the lowest path's saddles were relaxed in ωB97X-D3(BJ), in def2-TZVP with def2-SVP on C and H. So were that path's intermediates, and the reactants' complex and the deepest one where the potential binds them by over 34 kJ/mol, in one whole spin. That functional also gave the harmonic vibrations (by finite differences), the dipoles, the Mayer bond orders and the Hirshfeld charges, whose free atoms are spherical, spin-restricted Hartree–Fock ones.", "energies": "Single points on those structures in def2-TZVPD, with no counterpoise correction. ωB97M-V is the main method, and each molecule has the spin that is lowest in it. Open shells are unrestricted, and so is a singlet saddle, pair's complex or molecule with a partly filled d shell, where ωB97X-D3(BJ) finds that lower. Those states were tested for stability only in that functional, from which the others start. The d⁰ molecules of Cr, Ru and Os were tested too, unless a doubt says otherwise, but are taken as open shells only where all four functionals prefer that by 8 kJ/mol or more, since exact exchange favours it. Other singlet molecules are restricted and untested. r²SCAN has no exact exchange, and usually puts barriers too low. Spin–orbit coupling is left out, but for the levels of free O, OH and halogen atoms, which are from separate first-order PBE0 runs in our DFT code.", "thermal_terms": "Ideal gases at 1 bar, of rigid rotors with unscaled harmonic vibrations, each in one conformer. The entropy of modes under about 100 cm⁻¹ is damped by Grimme's formula. All the methods share these terms.", "rates": "Transition-state theory from the free reactants over each saddle, with Eckart's tunnelling. That is in series with their meeting, as hard spheres 5 Å across, and with the products' parting, by detailed balance with such a meeting (or for a single product, with its falling apart at kT/h). They're forward rates, in the limit of high pressure, with any complex in a steady state. An error of 10 kJ/mol changes one eightfold at 300 °C. The shared entropies' error can be tenfold too, and isn't in the spread."}, "known_errors": ["Against measurements on small molecules, ωB97M-V missed three of our five marks. Its reaction enthalpies are off by 7 kJ/mol on average (8%) in 27 cases with no transition metal, which passed, and by 20 (24%) in 14 with one, which missed. Its 16 rates of abstraction are off threefold on average, which passed. Its 12 other rates are off twentyfold, and their changes between like cases by 106%, which missed. The worst are its only two of transition metals: Ti(NMe2)4 with NH3 is ten million times too slow, for no known reason, and Fe(CO)4 with H2, which changes spin, 20,000 times too fast. Its 20 activation energies are off by 7 kJ/mol (42%), which missed. In that order CCSD(T), which lacks that Ti case, is off by 6%, 16%, elevenfold, eightfold and 21%. Four more cases have no calculated rate. Nearly all the rates are of silanes and germanes, and none is of Mo, W, Ru, Rh or Ir, nor of an exchange between centres, a silylation, an addition to an oxo or a transfer of O.", "In 47 random cases with a rate, most of them small, a separate search from other random starts gave one over ten times higher in 1 (2%), by 300,000 times, and over ten times lower in 2.", "DFT refines only the potential's lowest saddle for a stage, unless that fails. "], "molecules": {"Ni(EtCp)2": {"spin": "triplet", "other_spins_over_it_kJ_mol": {"singlet, as one determinant that mixes spins (⟨S²⟩ is 1.01 in ωB97M-V), so the pure spin's gap can be twice this": {"ωB97M-V": 42.8, "PW6B95-D3(BJ)": 38.4, "PBE0-D3(BJ)": 39.2, "r²SCAN-D4": 33.1}}, "reacting_bonds": ["Ni–C 2.18 Å, order 0.38; summed over that group's 5 donor atoms, 1.85"], "charges_e": ["Ni +0.22"], "dipole_D": 0.49, "symmetry_number": 1}, "Al(CH3)3": {"spin": "singlet", "reacting_bonds": ["Al–C 1.96 Å, order 1.05"], "dipole_D": 0.01, "symmetry_number": 6}, "Ni(EtCp)(CH3)": {"spin": "triplet", "other_spins_over_it_kJ_mol": {"singlet, as one determinant that mixes spins (⟨S²⟩ is 0.84 in ωB97M-V), so the pure spin's gap can be twice this": {"ωB97M-V": 39.2, "PW6B95-D3(BJ)": 35.8, "PBE0-D3(BJ)": 37.6, "r²SCAN-D4": 27.5}}, "reacting_bonds": ["Ni–C 1.95 Å, order 1.04"], "charges_e": ["Ni +0.27"], "dipole_D": 1.35, "symmetry_number": 1}, "Al(EtCp)(CH3)2": {"spin": "singlet", "reacting_bonds": ["Al–C 2.25 Å, order 0.43; summed over that group's 5 donor atoms, 1.87"], "charges_e": ["Al +0.48"], "dipole_D": 1.22, "symmetry_number": 1}}, "reaction_enthalpy_at_298_K_kJ_mol": {"ωB97M-V": 106.9, "PW6B95-D3(BJ)": 103.6, "PBE0-D3(BJ)": 102.2, "r²SCAN-D4": 114.6, "range": "12.4 kJ/mol, 12% of their mean size", "signs": "agree"}, "of_which_zero_point_kJ_mol": 2.4, "reaction_entropy_at_298_K_J_mol_K": 18.4, "ωB97M-V_reaction_free_energy_at_1_bar_kJ_mol": {"100 °C": 99.7, "200 °C": 97.3, "300 °C": 94.9, "400 °C": 92.5}, "paths": [{"whole_spin": "triplet", "tries": 224, "path": "The lowest found. A lower one may exist.", "stages": [{"saddle_between": "the reactants' complex and an intermediate with both the old and the new bonds, by descents in DFT", "imaginary_mode_cm-1": "101i", "enthalpy_over_the_free_reactants_at_298_K_kJ_mol": {"ωB97M-V": 27.7, "PW6B95-D3(BJ)": 19.4, "PBE0-D3(BJ)": 22.1, "r²SCAN-D4": 21.4, "range": "8.3 kJ/mol, 37% of their mean size", "signs": "agree"}, "of_which_zero_point_kJ_mol": 5.7, "entropy_at_298_K_J_mol_K": -199.6, "parting": ["Ni–C 2.12 Å, order 0.45; summed over that group's 5 donor atoms, 1.35", "Al–C 1.99 Å, order 1.01"], "forming": ["Ni–C 2.95 Å, order 0.08", "Al–C 2.45 Å, order 0.24; summed over that group's 5 donor atoms, 0.34"], "charge_on_the_first_reactants_atoms_e": 0.23, "spin_on_them": 1.98, "structure_Å": "Ni 0.00 0.00 0.00; C 0.72 1.74 -3.16; H 1.12 2.35 -3.99; H 1.17 2.10 -2.22; H 1.06 0.70 -3.32; C -0.81 1.81 -3.10; H -1.12 2.86 -2.98; H -1.22 1.48 -4.07; C -1.42 0.99 -2.00; C -1.16 -0.39 -1.73; H -0.57 -1.06 -2.36; C -1.91 -0.77 -0.58; H -2.03 -1.79 -0.20; C -2.67 0.37 -0.17; H -3.48 0.34 0.56; C -2.38 1.43 -1.07; H -2.79 2.44 -1.02; C 0.21 -4.02 0.51; H 0.73 -4.22 1.46; H 0.01 -4.99 0.02; H -0.76 -3.56 0.75; C 1.04 -3.12 -0.40; H 0.54 -2.99 -1.37; H 2.00 -3.61 -0.63; C 1.34 -1.76 0.18; C 0.98 -1.28 1.48; H 0.43 -1.83 2.24; C 1.44 0.06 1.61; H 1.31 0.70 2.48; C 2.09 0.42 0.40; H 2.55 1.39 0.17; C 2.02 -0.69 -0.48; H 2.40 -0.73 -1.50; Al -1.90 1.84 1.64; C -1.74 0.47 3.07; H -2.69 0.42 3.64; H -1.53 -0.54 2.69; H -0.95 0.73 3.79; C -3.51 2.96 1.76; H -3.62 3.68 0.93; H -3.46 3.57 2.68; H -4.44 2.38 1.83; C -0.30 2.78 0.94; H 0.47 2.95 1.71; H 0.21 2.38 0.05; H -0.67 3.78 0.62"}, {"no_barrier": "On the potential the free products can fall together into an intermediate with both the old and the new bonds with no barrier. ωB97X-D3(BJ) single points at 20 places on that approach, from -11 to -117 kJ/mol over those molecules in their lowest spins, show none over 4 kJ/mol, though one between two of them wouldn't show, and that functional and basis tend to bind more than ωB97M-V does."}], "lowest_complexes_found": [{"what": "the reactants' complex", "enthalpy_over_the_free_reactants_at_298_K_kJ_mol": {"ωB97M-V": -46.7, "PW6B95-D3(BJ)": -46.5, "PBE0-D3(BJ)": -45.1, "r²SCAN-D4": -45.9, "range": "1.6 kJ/mol, 3% of their mean size", "signs": "agree"}, "entropy_at_298_K_J_mol_K": -186.5, "parting": ["Ni–C 2.18 Å, order 0.37; summed over that group's 5 donor atoms, 1.72", "Al–C 1.96 Å, order 1.06"], "forming": ["Ni–C 5.06 Å, order 0.00", "Al–C 2.47 Å, order 0.21; summed over that group's 5 donor atoms, 0.26"], "charge_on_the_first_reactants_atoms_e": 0.25, "spin_on_them": 1.97}, {"what": "an intermediate with both the old and the new bonds", "enthalpy_over_the_free_reactants_at_298_K_kJ_mol": {"ωB97M-V": 10.2, "PW6B95-D3(BJ)": 7.2, "PBE0-D3(BJ)": 2.5, "r²SCAN-D4": 4.1, "range": "7.7 kJ/mol, of values near zero", "signs": "agree"}, "entropy_at_298_K_J_mol_K": -200.7, "parting": ["Ni–C 2.23 Å, order 0.39; summed over that group's 5 donor atoms, 0.86", "Al–C 2.07 Å, order 0.64"], "forming": ["Ni–C 2.19 Å, order 0.53", "Al–C 2.18 Å, order 0.47; summed over that group's 5 donor atoms, 0.72"], "other_bonds_between_the_two": ["Ni–Al 2.75 Å, order 0.15"], "charge_on_the_first_reactants_atoms_e": 0.17, "spin_on_them": 1.93}]}], "rates": {"°C": [100, 200, 300, 400], "log10_rate_constant_cm3_per_molecule_and_s": {"ωB97M-V": [-23.6, -20.4, -19.1, -18.5], "PW6B95-D3(BJ)": [-23.1, -20.0, -18.4, -17.9], "PBE0-D3(BJ)": [-22.9, -19.9, -18.6, -18.1], "r²SCAN-D4": [-24.6, -21.2, -19.0, -18.1], "range": [1.7, 1.3, 0.7, 0.6]}, "ωB97M-V_log10_chance_per_collision": [-14.0, -10.9, -9.6, -9.1], "ωB97M-V_limited_at_300_°C_by": "a saddle", "ωB97M-V_tunnelling_factor_at_the_highest_saddle": [1.0, 1.0, 1.0, 1.0]}, "run_times": ["search over shapes, conformers and spins, with the learned potential OrbMol-v2, 2 runs (25 to 33 atoms): 121 to 515 s each on 16 vCPUs (AMD EPYC).", "ωB97X-D3(BJ) relaxations and vibrations, and single points in four functionals, in PySCF, 2 runs (21 to 33 atoms): 3,609 to 8,956 s each on 16 vCPUs (Intel Xeon).", "search over shapes, conformers and spins, with the learned potential OrbMol-v2, 2 runs (13 to 21 atoms): 26 to 251 s each on 4 vCPUs (AMD EPYC).", "ωB97X-D3(BJ) relaxations and vibrations, and single points in four functionals, in PySCF (13 atoms): 320 s on 4 vCPUs (AMD EPYC).", "ωB97X-D3(BJ) relaxations and vibrations, and single points in four functionals, in PySCF (25 atoms): 1,921 s on 8 vCPUs (AMD EPYC).", "search for a reaction's path, with the learned potential OrbMol-v2 (46 atoms): 2,358 s on 16 vCPUs (Intel Xeon).", "ωB97X-D3(BJ) saddle search and vibrations, and single points in four functionals, in PySCF (46 atoms): 40,664 s on 32 vCPUs (Intel Xeon).", "ωB97X-D3(BJ) single points along a path, in PySCF (46 atoms): 8,522 s on 32 vCPUs (AMD EPYC).", "ωB97X-D3(BJ) relaxation of a complex, its vibrations, and single points in four functionals, in PySCF, 2 runs (46 atoms): 14,044 to 22,089 s each on 32 vCPUs (AMD EPYC).", "search for a reaction's path, with the learned potential OrbMol-v2 (46 atoms): 3,015 s on 32 vCPUs (AMD EPYC)."]}